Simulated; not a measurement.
{"formula": "Bi2IrO6", "space_group": "Pc", "property": "pair of antisites", "of": {"defect": "Bi and Ir on each other's sites", "charge": 0}, "method": {"name": "r²SCAN supercell, relaxed in a fixed cell", "program": "dft", "known_error": "It wasn't checked against measurement; in our tests larger cells changed it by up to 0.52 eV, and may change it by more where the two atoms aren't neighbours or leave their sites."}, "notes": ["Two nearby atoms of unlike elements, from among Bi and Ir, were exchanged in an antiferromagnetic supercell of 72 atoms that repeats every 10.3 Å, and all atoms were relaxed in the fixed cell.", "An element's sites are numbered in the order in which the structure lists them.", "The values leave out spin–orbit coupling.", "The remaining notes are on the crystal's structure and ground state.", "Without a U, r²SCAN can turn an insulating oxide or halide with moments into a metal.", "The magnetic orders were compared without spin–orbit coupling, which is strong on Ir, and can change which is lowest.", "r²SCAN can give a metal moments that are too large, or that the real one lacks, and can choose the wrong order."], "caution": "The crystal's structure or ground state is in some doubt; see the notes after the results.", "structure": {"cell": {"a": 8.783, "b": 5.273, "c": 5.273, "beta": 106.88}, "sites": [["Bi", "2a", 0, 0.2373, 0], ["Bi", "2a", 0.3157, 0.2637, 0.6532], ["Ir", "2a", 0.6539, 0.2494, 0.2643], ["O", "2a", 0.1525, 0.0076, 0.8086], ["O", "2a", 0.159, 0.4916, 0.3129], ["O", "2a", 0.4325, 0.3274, 0.1432], ["O", "2a", 0.6019, 0.0486, 0.5361], ["O", "2a", 0.6997, 0.4483, 0.9863], ["O", "2a", 0.874, 0.1717, 0.3788]], "relaxed_in": "r²SCAN", "starting_structure": "a guess, made by putting other elements into another crystal's structure, and relaxing or resizing it with learned potentials"}, "values": {"energy_to_exchange_two_nearby_atoms_eV": 1.59}, "ground_state": {"method": "r²SCAN", "program": "dft", "energy_above_hull_meV_per_atom": 16, "magnetic_order": "antiferromagnetic"}, "notes_on_the_results": {"notes": ["The cheapest pair is Bi1–Ir (3.90 Å), whose exchange takes 1.59 eV.", "The mean distance to the atoms that were nearest to each site goes from 2.31 to 1.93 Å with Ir on Bi1's site (5 O, which end at 1.74 to 2.01 Å) and from 1.93 to 2.15 Å with Bi on Ir's site (6 O). The distances that shorten by 0.4 Å or more, to under 3.6 Å, are 1 Ir–O from 2.40 to 1.74 Å, 1 Ir–O from 2.42 to 1.96 Å, 1 Ir–O from 2.57 to 2.03 Å, 1 Bi–O from 3.46 to 3.03 Å, 1 Ir–O from 4.55 to 3.05 Å, 1 Ir–O from 4.74 to 3.23 Å and 8 more, which may include new bonds. One O atom moves by 2.2 Å.", "The exchanged atoms' moments: Ir −0.3 μB, against −0.8 on its own site. Each is counted in a sphere whose size follows the atom's shortest bond, so part of a change can come from that. It has a net moment of 1.23 μB.", "One Bi lies 6.5 Å away, about as far as the supercell reaches, yet its bond to one O, which is 5.6 Å from the defect, goes from 2.51 to 2.35 Å. So the distortion may be that of the defect and its copies together, and a lone one's may differ. A learned potential (PET-OMat) finds the crystal itself ready to distort, which may be its own error, so DFT started from the undistorted crystal. Other minima weren't looked for, and one may be lower. Also relaxed: Bi1–Ir (3.69 Å), 0.46 eV higher; Bi1–Ir (3.99 Å), 0.49 eV higher; Bi2–Ir (4.07 Å), 0.63 eV higher; Bi2–Ir (3.70 Å), 0.63 eV higher; Bi1–Ir (4.18 Å), 0.66 eV higher; Bi2–Ir (3.93 Å), 0.72 eV higher; Bi2–Ir (3.84 Å), 0.78 eV higher. That comparison is only on the relaxation's coarser k-points.", "The remaining notes are on the crystal's structure and ground state.", "Learned potentials relaxed some other structures of this formula and put them higher, and DFT didn't calculate them, so one may still be lower.", "Spin–orbit coupling takes the ground state's density of states at the Fermi level from 0.07 to 0.17 per eV per atom."]}, "run_times": {"this_property": ["The learned potential PET-OMat, relaxations of a supercell with an antisite pair (72 atoms, 8 defect positions): 81 s on 16 vCPUs (AMD EPYC).", "r²SCAN relaxation in a fixed cell, 10 runs (72 atoms, 24 k-points, spin-polarised): from 4.5 min (7 steps) to 17 min (24 steps) on 16 vCPUs (Intel Xeon), summing to 90 min.", "r²SCAN single point, 17 runs (spin-polarised): from 15 s (18 atoms, 96 k-points) to 11 min (72 atoms, 168 k-points) on 16 vCPUs, summing to 54 min.", "Together these used 39 vCPU-hours.", "Its runs, timed or not, include those on the perfect crystal."]}}